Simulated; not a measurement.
{"reaction": "NbH3Cp2 + AlH3 → NbH4Cp + AlH2Cp", "what": "Exchange of ligands in the gas: Cp on Nb changes places with H on the Al of AlH3.", "abbreviations": {"Cp": "cyclopentadienyl, C5H5"}, "about": "One reaction of two uncharged molecules in the gas. The first is a precursor for atomic layer or chemical vapour deposition, a fragment of one or the product of its earlier exchanges, and the other a co-reactant, etchant, by-product or radical that it may meet. Such reactions run where doses overlap, and are only analogues of those on a surface. The reaction was listed by rule, so the same pair may react faster in another way, and its molecules may never have been made. Each is taken as a monomer, though some, such as BH3 and many of Al's, dimerise. Formulas show which atoms are joined, and no multiple bonds.", "method": {"program": "PySCF 2.15.1, in Gaussian basis sets with density fitting. Elements beyond Kr have scalar-relativistic core potentials, and lighter ones no relativity.", "search": "The learned potential OrbMol-v2 searched each molecule's shapes, conformers and spins. It sought the path from random guesses with the bonds half made, and by drawing the free molecules together, and followed each saddle down on both sides. Isomers of one complex are taken to interconvert freely.", "structures": "The lowest few forms of each molecule and the lowest path's saddles were relaxed in ωB97X-D3(BJ), in def2-TZVP with def2-SVP on C and H. So were that path's intermediates, and the reactants' complex and the deepest one where the potential binds them by over 34 kJ/mol, in one whole spin. That functional also gave the harmonic vibrations (by finite differences), the dipoles, the Mayer bond orders and the Hirshfeld charges, whose free atoms are spherical, spin-restricted Hartree–Fock ones.", "energies": "Single points on those structures in def2-TZVPD, with no counterpoise correction. ωB97M-V is the main method, and each molecule has the spin that is lowest in it. Open shells are unrestricted, and so is a singlet saddle, pair's complex or molecule with a partly filled d shell, where ωB97X-D3(BJ) finds that lower. Those states were tested for stability only in that functional, from which the others start. The d⁰ molecules of Cr, Ru and Os were tested too, unless a doubt says otherwise, but are taken as open shells only where all four functionals prefer that by 8 kJ/mol or more, since exact exchange favours it. Other singlet molecules are restricted and untested. r²SCAN has no exact exchange, and usually puts barriers too low. Spin–orbit coupling is left out, but for the levels of free O, OH and halogen atoms, which are from separate first-order PBE0 runs in our DFT code.", "thermal_terms": "Ideal gases at 1 bar, of rigid rotors with unscaled harmonic vibrations, each in one conformer. The entropy of modes under about 100 cm⁻¹ is damped by Grimme's formula. All the methods share these terms.", "rates": "Transition-state theory from the free reactants over each saddle, with Eckart's tunnelling. That is in series with their meeting, as hard spheres 5 Å across, and with the products' parting, by detailed balance with such a meeting (or for a single product, with its falling apart at kT/h). They're forward rates, in the limit of high pressure, with any complex in a steady state. An error of 10 kJ/mol changes one eightfold at 300 °C. The shared entropies' error can be tenfold too, and isn't in the spread."}, "known_errors": ["Against measurements on small molecules, ωB97M-V missed three of our five marks. Its reaction enthalpies are off by 7 kJ/mol on average (8%) in 27 cases with no transition metal, which passed, and by 20 (24%) in 14 with one, which missed. Its 16 rates of abstraction are off threefold on average, which passed. Its 12 other rates are off twentyfold, and their changes between like cases by 106%, which missed. The worst are its only two of transition metals: Ti(NMe2)4 with NH3 is ten million times too slow, for no known reason, and Fe(CO)4 with H2, which changes spin, 20,000 times too fast. Its 20 activation energies are off by 7 kJ/mol (42%), which missed. In that order CCSD(T), which lacks that Ti case, is off by 6%, 16%, elevenfold, eightfold and 21%. Four more cases have no calculated rate. Nearly all the rates are of silanes and germanes, and none is of Mo, W, Ru, Rh or Ir, nor of an exchange between centres, a silylation, an addition to an oxo or a transfer of O.", "In 47 random cases with a rate, most of them small, a separate search from other random starts gave one over ten times higher in 1 (2%), by 300,000 times, and over ten times lower in 2.", "DFT refines only the potential's lowest saddle for a stage, unless that fails. "], "molecules": {"NbH3Cp2": {"spin": "singlet", "reacting_bonds": ["Nb–C 2.37 Å, order 0.43; summed over that group's 5 donor atoms, 2.02"], "charges_e": ["Nb +0.41"], "dipole_D": 2.47, "symmetry_number": 2}, "AlH3": {"spin": "singlet", "reacting_bonds": ["Al–H 1.59 Å, order 0.95"], "charges_e": ["Al +0.49"], "dipole_D": 0.0, "symmetry_number": 6}, "NbH4Cp": {"spin": "singlet", "reacting_bonds": ["Nb–H 1.73 Å, order 0.93"], "charges_e": ["Nb +0.53"], "dipole_D": 3.48, "symmetry_number": 1}, "AlH2Cp": {"spin": "singlet", "reacting_bonds": ["Al–C 2.23 Å, order 0.35; summed over that group's 5 donor atoms, 1.88"], "charges_e": ["Al +0.40"], "dipole_D": 1.88, "symmetry_number": 1}}, "reaction_enthalpy_at_298_K_kJ_mol": {"ωB97M-V": 221.1, "PW6B95-D3(BJ)": 222.5, "PBE0-D3(BJ)": 222.9, "r²SCAN-D4": 215.1, "range": "7.8 kJ/mol, 4% of their mean size", "signs": "agree"}, "of_which_zero_point_kJ_mol": -8.2, "reaction_entropy_at_298_K_J_mol_K": 73.9, "ωB97M-V_reaction_free_energy_at_1_bar_kJ_mol": {"100 °C": 193.6, "200 °C": 186.2, "300 °C": 178.8, "400 °C": 171.3}, "paths": [{"whole_spin": "singlet", "tries": 80, "path": "The lowest found. A lower one may exist.", "stages": [{"saddle_between": "the reactants' complex and an intermediate with both the old and the new bonds, by descents on the potential, whose saddle is like this one", "imaginary_mode_cm-1": "182i", "enthalpy_over_the_free_reactants_at_298_K_kJ_mol": {"ωB97M-V": 76.0, "PW6B95-D3(BJ)": 61.3, "PBE0-D3(BJ)": 59.7, "r²SCAN-D4": 58.1, "range": "17.9 kJ/mol, 28% of their mean size", "signs": "agree"}, "of_which_zero_point_kJ_mol": 9.1, "entropy_at_298_K_J_mol_K": -148.1, "parting": ["Nb–C 2.47 Å, order 0.31; summed over that group's 5 donor atoms, 1.29", "Al–H 1.59 Å, order 0.71"], "forming": ["Nb–H 2.20 Å, order 0.24", "Al–C 2.19 Å, order 0.41; summed over that group's 5 donor atoms, 0.47"], "other_bonds_between_the_two": ["Nb–Al 3.15 Å, order 0.20"], "charge_on_the_first_reactants_atoms_e": 0.22, "structure_Å": "Nb 0.00 0.00 0.00; C -0.87 -1.22 1.82; H -1.52 -0.74 2.55; C 0.54 -1.35 1.91; H 1.15 -0.95 2.73; C 1.01 -2.02 0.77; H 2.05 -2.27 0.55; C -0.12 -2.34 -0.04; H -0.10 -2.89 -0.98; C -1.29 -1.87 0.62; H -2.32 -2.02 0.30; C -1.52 1.85 -0.61; H -2.49 1.52 -0.97; C -0.34 2.02 -1.41; H -0.25 1.81 -2.48; C 0.63 2.67 -0.62; H 1.62 2.99 -0.95; C 0.12 2.81 0.70; H 0.41 3.60 1.40; C -1.20 2.21 0.70; H -1.89 2.22 1.55; H -1.46 -0.28 -0.85; H 1.49 -0.26 -0.83; H -0.03 -0.61 -1.59; Al 1.72 1.87 1.87; H 1.08 1.67 3.32; H 1.88 0.55 0.98; H 2.90 2.91 1.65"}, {"no_barrier": "On the potential the free products can fall together into an intermediate with both the old and the new bonds with no barrier. ωB97X-D3(BJ) single points at 17 places on that approach, from +10 to -191 kJ/mol over those molecules in their lowest spins, show none over 4 kJ/mol, though one between two of them wouldn't show, and that functional and basis tend to bind more than ωB97M-V does."}], "lowest_complexes_found": [{"what": "the reactants' complex", "enthalpy_over_the_free_reactants_at_298_K_kJ_mol": {"ωB97M-V": -86.8, "PW6B95-D3(BJ)": -96.6, "PBE0-D3(BJ)": -95.4, "r²SCAN-D4": -91.0, "range": "9.8 kJ/mol, 11% of their mean size", "signs": "agree"}, "entropy_at_298_K_J_mol_K": -148.7, "parting": ["Nb–C 2.37 Å, order 0.47; summed over that group's 5 donor atoms, 2.19", "Al–H 1.61 Å, order 0.92"], "forming": ["Nb–H 3.42 Å, order 0.04", "Al–C 3.17 Å, order 0.03"], "other_bonds_between_the_two": ["Nb–Al 3.23 Å, order 0.30", "H–Al 1.77 Å, order 0.31"], "charge_on_the_first_reactants_atoms_e": 0.33}, {"what": "an intermediate with both the old and the new bonds", "enthalpy_over_the_free_reactants_at_298_K_kJ_mol": {"ωB97M-V": 8.3, "PW6B95-D3(BJ)": -6.7, "PBE0-D3(BJ)": -5.3, "r²SCAN-D4": -7.3, "range": "15.6 kJ/mol, of values near zero", "signs": "differ"}, "entropy_at_298_K_J_mol_K": -147.8, "parting": ["Nb–C 2.66 Å, order 0.22; summed over that group's 5 donor atoms, 0.28", "Al–H 1.74 Å, order 0.52"], "forming": ["Nb–H 1.88 Å, order 0.45", "Al–C 2.25 Å, order 0.40; summed over that group's 5 donor atoms, 1.76"], "other_bonds_between_the_two": ["Nb–Al 2.69 Å, order 0.48", "Nb–H 1.88 Å, order 0.45"], "charge_on_the_first_reactants_atoms_e": 0.06}]}], "rates": {"°C": [100, 200, 300, 400], "log10_rate_constant_cm3_per_molecule_and_s": {"ωB97M-V": [-36.6, -30.1, -25.7, -22.7], "PW6B95-D3(BJ)": [-36.8, -30.2, -25.9, -22.8], "PBE0-D3(BJ)": [-36.9, -30.3, -25.9, -22.9], "r²SCAN-D4": [-35.8, -29.4, -25.2, -22.2], "range": [1.1, 0.9, 0.7, 0.7]}, "ωB97M-V_log10_chance_per_collision": [-27.3, -20.7, -16.5, -13.5], "ωB97M-V_limited_at_300_°C_by": "the products' parting, so this is only a ceiling, and the need to line up can make the real rate far lower", "ωB97M-V_tunnelling_factor_at_the_highest_saddle": [1.0, 1.0, 1.0, 1.0]}, "run_times": ["search over shapes, conformers and spins, with the learned potential OrbMol-v2, 4 runs (4 to 24 atoms): 13 to 170 s each on 4 vCPUs (AMD EPYC, Intel Xeon).", "ωB97X-D3(BJ) relaxations and vibrations, and single points in four functionals, in PySCF, 2 runs (15 to 24 atoms): 364 to 2,038 s each on 8 vCPUs (AMD EPYC).", "ωB97X-D3(BJ) relaxations and vibrations, and single points in four functionals, in PySCF, 2 runs (4 to 13 atoms): 15 to 369 s each on 4 vCPUs (AMD EPYC, Intel Xeon).", "search for a reaction's path, with the learned potential OrbMol-v2 (28 atoms): 1,110 s on 16 vCPUs (AMD EPYC).", "ωB97X-D3(BJ) saddle search and vibrations, and single points in four functionals, in PySCF (28 atoms): 2,120 s on 16 vCPUs (AMD EPYC).", "ωB97X-D3(BJ) single points along a path, in PySCF (28 atoms): 484 s on 16 vCPUs (AMD EPYC).", "ωB97X-D3(BJ) relaxation of a complex, its vibrations, and single points in four functionals, in PySCF, 2 runs (28 atoms): 2,463 to 2,581 s each on 16 vCPUs (AMD EPYC)."]}